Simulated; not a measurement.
{"formula": "Ti3Rh2Si3", "space_group": "Cmcm", "property": "Bader charges", "method": {"name": "r²SCAN, with Bader's analysis of the density", "program": "our DFT code", "known_error": "In our tests on over 100 crystals, our DFT code's and VASP's mean charges of an element differed by 0.01 e in the median, and by about 0.3 e at most, in perchlorates, where our DFT code's match a calculation with all the electrons."}, "notes": ["Sites are numbered by element in the order of the structure's list, and are given only where an element's atoms differ by 0.05 e or more.", "A Bader charge is not an oxidation state: in a salt it's usually smaller, and in an alloy it also counts how the atoms share the space.", "Our own script averages the atoms' charges, and gives any maximum of the density on a bond between two like atoms of a non-metal or metalloid to those atoms.", "Electrons between the atoms, as in an electride, count as an atom's unless the density has a maximum there."], "structure": {"cell": {"a": 3.77, "b": 10.037, "c": 12.42}, "sites": [["Ti", "4c", 0, 0.1449, 0.25], ["Ti", "8f", 0, 0.433, 0.1167], ["Rh", "8f", 0, 0.275, 0.5867], ["Si", "4c", 0, 0.8552, 0.25], ["Si", "8f", 0, 0.1008, 0.0447]], "relaxed_in": "r²SCAN", "starting_structure": "a guess, made by putting other elements into a known structure and scaling its cell"}, "values": {"mean_charges_e": {"Ti": 1.39, "Rh": -1.47, "Si": -0.42}, "charges_of_unlike_sites_e": {"Si1": -0.94, "Si2": -0.15}, "mean_basin_volumes_Å3": {"Ti": 10.8, "Rh": 19.2, "Si": 15.6}}, "ground_state": {"method": "r²SCAN", "program": "our DFT code", "energy_above_hull_meV_per_atom": 53, "magnetic_order": "none"}, "run_times": {"this_property": ["Our DFT code, r²SCAN single point with Bader charges (16 atoms, 450 k-points): 20 s on 16 vCPUs (AMD EPYC)."]}}